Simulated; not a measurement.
{"what": "One Ar atom of 15 eV hits bare amorphous Al₂O₃, along the normal, as an ion from a plasma would", "aimed_at": "a point 0.1 Å from the highest Al atom", "series": "Other records change one of the energy, the projectile, the angle, the aim and the surface.", "method": "Born–Oppenheimer dynamics on r²SCAN forces from plane-wave PAW DFT in VASP, at a cutoff of 400 eV, with the PAW files Al_GW, O_GW_new, H_GW and Ar_GW, the Γ point, Gaussian smearing of 0.08 eV and no dipole correction. Our script moved the atoms by velocity Verlet, with a varying time step. The slab was relaxed in r²SCAN, to forces of 0.03 eV/Å, and starts at rest, with no thermal or zero-point motion. The Ar arrives as a neutral atom with 15 eV far from the surface, and stands for an ion that has been neutralised on its way in. The atoms at the slab's back are on weak springs, with friction and a mass of at least 16 daltons, so that they take up the shock as a deep solid would. Atoms over 6.0 Å to the side of the first contact have a weaker friction, which takes up what would have spread sideways, unless the projectile has touched them or they're off their sites. Spin-polarised states are tried as atoms come loose. They're also tried every 70 steps while a bond is broken. If a trial's state is lower, and the atom or group that gains the moment is loose, that gets the difference back as motion, having been pulled back by too high a state. Otherwise the difference is lost. Whatever comes clear of the slab is taken out of the cell, and its energy is corrected for the rest of its way by calculating it and the slab apart. The run ends 60 fs after the last atom had 1 eV or was on its way out, or at a limit of time or steps. It goes on for up to 510 fs after the hardest collision while a halogen, or a projectile heavier than He, is driven in and most of the energy is potential, since it may then rebound. If a bond has changed, an atom other than H is over 2 Å from its place, or the slab has gained or lost an atom, it's then relaxed with its back held, which is a sudden quench.", "surface": "The slab was cut from a glass that the learned potential PET-MAD-S 1.6 quenched from the melt, and that r²SCAN+rVV10 relaxed to zero stress. Its lower part is held, and carries three split water molecules. That potential placed the water, and annealed the slab, and r²SCAN+rVV10 then chose among several forms. This is one patch of 1.1 nm² of one glass, whose sites differ from each other and from other patches'. For this impact it was repeated sideways, to 2 times the area. The cell is Al₇₂O₁₁₄H₁₂, over 222 Å², and 10.1 Å thick. Here only 60 atoms count as its back, and the rest are free.", "known_errors": "This is one trajectory, and no yield or mean. The first collision changes smoothly with the aim and the energy, but what leaves and what damage stays can change wholly with a shift of a few tenths of an Å, as a real surface's vibrations would bring. The surface is undamaged, where one under a plasma is soon disordered. The electrons stay in their ground state, so an ion's neutralisation energy and any heating of the electrons are left out. The usual cells' sizes and frictions were tested with the learned potential NEP89 and a ZBL repulsion, on 780 impacts of Ar at 25 to 75 eV on 13 surfaces, against cells of about 800 to 1,500 atoms, which for the amorphous ones were wider but no deeper. The projectile's fate was the same in 97%, and the energy that it kept differed by a mean 0.4% of the impact's. Where either cell lost an atom off its top, both lost as many in about 70%. The counts of broken bonds differed by 28% of their mean. This sort of impact hasn't been checked against measurements.", "doubts": ["Some of these results are doubtful; see the notes after them."], "depths": "Depths count down from the host's top, which is the highest atom of its own elements in the slab at rest, outside any loose molecule, and are negative above that. Bonds are judged by distance.", "first_atoms_near_the_line_of_flight_in_r²SCAN": [{"atom": "Al", "depth_Å": 0.49, "off_the_line_by_Å": 0.1, "bonded_to": "3 O", "its_shortest_bond_Å": 1.67, "Bader_charge_e": 2.43}, {"atom": "O", "depth_Å": 0.0, "off_the_line_by_Å": 1.69, "bonded_to": "2 Al", "its_shortest_bond_Å": 1.67, "Bader_charge_e": -1.61}, {"atom": "O", "depth_Å": 0.54, "off_the_line_by_Å": 1.58, "bonded_to": "2 Al", "its_shortest_bond_Å": 1.68, "Bader_charge_e": -1.62}, {"atom": "O", "depth_Å": 1.27, "off_the_line_by_Å": 1.58, "bonded_to": "3 Al", "its_shortest_bond_Å": 1.75, "Bader_charge_e": -1.67}], "outcome_in_r²SCAN": "The Ar is reflected, and keeps 1.21 eV (8.1% of its energy). Nothing else leaves within 192 fs. Once relaxed, atoms of the slab that have moved by over 1 Å: none. The furthest move is 0.92 Å. Bonds between its remaining atoms that are broken: 1 Al–O. New ones: 3 Al–O (1.84 to 1.96 Å).", "the_trajectory_in_r²SCAN": {"fs": 192, "steps": 81, "the_projectile's_greatest_depth_Å": -0.83, "its_closest_approaches_Å": {"Al": 1.59, "O": 2.14}, "what_came_clear": [{"what": "Ar", "through": "the top", "clear_after_fs": 134, "kinetic_energy_far_away_eV": 1.21, "degrees_from_the_normal": 51, "turned_by_degrees": 129, "cost_of_the_rest_of_its_way_when_taken_out_eV": 0.03}], "greatest_kinetic_energy_of_one_of_the_slab's_atoms_eV": {"Al": {"in_the_trajectory": 8.23, "from_a_head-on_collision_of_two_free_atoms": 14.44}, "O": {"in_the_trajectory": 2.27, "from_a_head-on_collision_of_two_free_atoms": 12.25}}, "where_the_energy_is_at_the_end_eV": {"the_motion_of_all_that_left": 1.21, "the_motion_of_all_that_stayed": 6.05, "potential_energy": 5.52, "taken_up_by_friction": 2.55, "lost_by_the_total's_error": -0.33}, "some_steps": {"columns": ["fs", "the projectile's depth, Å", "its kinetic energy, eV", "its nearest atom, Å", "the slab's kinetic energy, eV", "the potential energy, eV"], "rows": [[1.3, -3.39, 15.03, "O 3.79", 0.0, -0.03], [8.9, -2.74, 15.04, "O 3.22", 0.0, -0.03], [16.6, -2.09, 14.8, "Al 2.58", 0.01, 0.21], [24.4, -1.44, 12.65, "Al 1.94", 0.1, 2.26], [31.7, -0.97, 3.79, "Al 1.59", 2.91, 8.42], [41.0, -0.83, 0.52, "Al 2.09", 9.86, 4.66], [69.5, -1.15, 1.24, "O 3.12", 7.24, 6.64], [95.3, -1.55, 1.26, "O 3.48", 6.01, 7.66], [121.6, -1.96, 1.25, "O 3.75", 6.26, 6.75], [162.4, null, null, null, 5.22, 6.98]]}}, "the_hardest_collision": {"about": "The step with the greatest force on the projectile, before anything had left. Its potential energy counts from the slab at rest and the projectile far away, and is a single point in each method on r²SCAN's structures.", "fs": 31.7, "depth_Å": -0.97, "nearest_atom": "Al", "distance_Å": 1.59, "r²SCAN_force_eV_per_Å": 31.5, "the_projectile's_kinetic_energy_eV": 3.79, "potential_energy_eV": {"r²SCAN": 8.42, "r²SCAN+rVV10": 8.3, "PBEsol": 8.12, "RPBE": 9.1}, "the_methods'_spread": "0.98 eV, which is 7% of the impact's energy"}, "afterwards": {"about": "The slab was relaxed in r²SCAN to forces of 0.05 eV/Å, which can leave a few tenths of an eV of strain. The lasting energy is that of this slab, and of each atom or group that was taken out, relaxed and at rest, over the untouched slab's and the free projectile's. The other methods' are single points on r²SCAN's structures.", "lasting_energy_eV (negative is downhill)": {"r²SCAN": 0.46, "r²SCAN+rVV10": 0.43, "PBEsol": 0.36, "RPBE": 0.55}, "methods_on_its_sign": "they agree"}, "starting_structure": {"about": "36 atoms at and beneath the first contact, relaxed in r²SCAN. All places are in Cartesian Å, with x and y from the aim, and z from the host's top. The line of flight crosses x = y = 0 at z = -0.49.", "cell": [[10.29, 10.699, 0.0], [-10.437, 10.699, 0.0], [0.0, 0.0, 24.1]], "r²SCAN_gap_on_these_k-points_eV": 4.3, "atoms": ["O -1.68 -0.20 0.00", "Al -0.09 -0.03 -0.49", "O 1.11 1.13 -0.54", "O -1.75 -2.78 -0.64", "O -1.85 4.64 -0.84", "Al -2.73 -1.29 -0.93", "O 3.37 2.89 -1.05", "Al -1.71 -4.40 -1.16", "O -4.35 -2.36 -1.18", "O 3.45 -0.31 -1.19", "O -4.00 0.06 -1.22", "O 2.88 -3.15 -1.23", "O 0.62 -1.45 -1.27", "Al 2.64 1.36 -1.30", "O -4.16 2.85 -1.46", "Al 2.31 -1.63 -1.69", "Al 5.04 -0.96 -1.72", "Al -5.32 -0.96 -1.72", "O -0.08 -4.15 -1.85", "Al -2.65 3.62 -1.92", "Al -0.56 -2.41 -2.18", "Al -3.54 1.34 -2.23", "O -1.89 2.05 -2.26", "O 0.70 3.30 -2.51", "Al 0.45 5.06 -2.54", "O -1.90 -1.20 -2.57", "O 2.48 1.52 -3.13", "Al -0.36 2.04 -3.15", "Al 2.45 3.35 -3.40", "O 2.38 -1.38 -3.46", "O 0.04 0.35 -3.51", "Al 1.76 0.18 -4.00", "O -0.28 -2.41 -4.08", "Al -1.49 -1.00 -4.30", "O -0.47 2.59 -4.83", "O -1.42 0.08 -5.71"]}, "notes_on_the_results": {"doubts": ["The total energy rose by up to 0.35 eV (2% of the impact's energy)."]}, "run_times": ["r²SCAN relaxation in VASP (198 atoms): 1,789 s on 32 vCPUs (AMD EPYC).", "single points of a free atom or molecule in VASP, in several spin states (r²SCAN) (1 atoms): 32 s on 16 vCPUs (AMD EPYC).", "a leg of a r²SCAN trajectory in VASP, 2 runs (199 atoms): 2,932 to 7,378 s each on 32 vCPUs (AMD EPYC).", "single points in VASP (r²SCAN, r²SCAN+rVV10, PBEsol, RPBE), 3 runs (198 to 199 atoms): 603 to 621 s each on 32 vCPUs (AMD EPYC, Intel Xeon).", "single points of a free atom or molecule in VASP, in several spin states (r²SCAN, r²SCAN+rVV10, PBEsol, RPBE) (1 atoms): 54 s on 16 vCPUs (AMD EPYC).", "r²SCAN relaxation in VASP, after an impact (198 atoms): 5,504 s on 32 vCPUs (AMD EPYC).", "r²SCAN single point in VASP, with Bader's charges by critic2 (198 atoms): 412 s on 32 vCPUs (AMD EPYC)."]}